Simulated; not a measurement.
{"formula": "Y5Fe2Se2", "space_group": "Cmcm", "property": "magnetic ground state among collinear orders", "method": {"name": "r²SCAN", "program": "dft", "known_error": "On metals of V to Ni other than oxides and halides in our tests, it told rightly whether a magnet has a net moment or is an antiferromagnet in 82 of 96, made strong magnets' net moments 14% too large on average, and gave moments to 13 of 22 that have no magnetic order. Its competing phases and elements may have used any of our builds. Put on one zero, their energies agreed within 0.13 meV per atom in nine of ten, but about one magnetic run in fifty ended in another state."}, "notes": ["The moments are spins alone, and a site's is that within a sphere whose radius is about 0.4 of its atom's shortest bond.", "A label such as Y2 counts that element's sites, in the structure's order.", "Plain r²SCAN's moments in the antiferromagnetic metals that we tested were about right where the measured ones are large, but 1 to 2 μB too high where those are about 2 μB or less. Plain r²SCAN also gives moments, small or large, to many metals that have no magnetic order."], "caution": "Some of these results are doubtful; see the notes after them.", "structure": {"cell": {"a": 3.877, "b": 14.76, "c": 14.721}, "sites": [["Y", "4c", 0, 0.1045, 0.25], ["Y", "8f", 0, 0.25, 0.6163], ["Y", "8f", 0, 0.4603, 0.1143], ["Fe", "4c", 0, 0.3176, 0.25], ["Fe", "4c", 0, 0.904, 0.25], ["Se", "8f", 0, 0.1163, 0.0386]], "relaxed_in": "r²SCAN", "starting_structure": "a guess, made by putting other elements into another crystal's structure, and relaxing or resizing it with learned potentials"}, "values": {"magnetic_order": "antiferromagnetic", "kind_of_order_is_decided_in_this_method": true, "net_moment_μB_per_formula_unit": 0.0, "site_moments_μB": {"Y2": [0.29, -0.29, 0.17, -0.17], "Y3": [0.28, -0.28, 0.19, -0.19], "Fe1": [2.3, -2.3], "Fe2": [2.23, -2.23]}, "list_of_orders": [{"order": "the ground state's order (spins opposed in none of the Fe1–Fe2 pairs at 2.31 Å, all at 6.10 Å and half of the Fe1–Fe1 pairs at 7.89 Å)", "energy_meV_per_magnetic_atom": -16.1}, {"order": "spins opposed in none of the Fe1–Fe2 pairs at 2.31 Å, all at 6.10 Å and all of the Fe1–Fe1 pairs at 7.89 Å", "energy_meV_per_magnetic_atom": -10.9}, {"order": "parallel spins", "energy_meV_per_magnetic_atom": 0}, {"order": "spins opposed in all of the Fe1–Fe2 pairs at 2.31 Å, all at 6.10 Å and half of the Fe1–Fe1 pairs at 7.89 Å", "energy_meV_per_magnetic_atom": 176}]}, "ground_state": {"method": "r²SCAN", "program": "dft", "energy_above_hull_meV_per_atom": 74}, "notes_on_the_results": {"notes": ["By their coarse meshes of k-points, the list's energies can be several meV off.", "Spins are parallel out to 5.95 Å, and opposed in all of the Fe1–Fe2 pairs at 6.10 Å and in all at 7.23 Å. The pairs that Se bridges at over 140° are Y–Se–Y at 6.02 Å (154°), half opposed.", "This is the lowest state found from 21 collinear starts. The list's distances and energies, per Fe, are from rougher runs with fewer k-points, on the structure relaxed from parallel spins. With the two compared states relaxed and with the full k-points, this state lies 18.0 meV per Fe below parallel spins. The list leaves out further states, from +2.7 up.", "In its magnetic order, a distortion shifts atoms by up to 0.02 Å, which is averaged out in the structure that is given."]}}